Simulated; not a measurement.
{"reaction": "RuCp2 + Si(OH)3(Si(OH)3) → Ru(Si(OH)3)Cp + Si(OH)3(cyclo[CHCHCHCHCH])", "site": "Si(OH)3(Si(OH)3) stands for an oxygen vacancy, which is an Si–Si bond. The surface is silica.", "what": "Exchange. It breaks Ru–C and Si–Si, and makes Ru–Si and Si–C.", "abbreviations": {"Cp": "cyclopentadienyl, C5H5"}, "about": "In area-selective deposition, unwanted growth often starts at a few sites or flaws of the surface that should stay bare. This is one first reaction at such a site, of a precursor, a fragment of one, an inhibitor, a co-reactant or a by-product. The second reactant is a small molecule that stands for one site of a surface, and its other groups only cap the bonds that would go on into the solid. It's free in the gas, so it lacks the solid's stiffness, crowding and neighbouring sites, and a cap that bends round and binds can set a value or a trend. Each molecule is taken as a monomer, though some dimerise, as many of Al's do. The entropies and rates are those of two free molecules, so they don't give a chance of sticking to a surface. The reaction was listed by rule, so the same pair may react faster in another way, and its molecules may never have been made. A complex may be held by a cap, and needn't be the lowest. Formulas show which atoms were joined at the start, and no multiple bonds.", "method": {"program": "PySCF 2.15.1, in Gaussian basis sets with density fitting. Elements beyond Kr have scalar-relativistic core potentials, and lighter ones no relativity.", "search": "The learned potential OrbMol-v2 searched each molecule's shapes, conformers and spins. It sought the path from random guesses with the bonds half made, and by drawing the free molecules together, and followed each saddle down on both sides. Isomers of one complex are taken to interconvert freely.", "structures": "The lowest few forms of each molecule and the lowest path's saddles were relaxed in ωB97X-D3(BJ), in def2-TZVP with def2-SVP on C and H. So were that path's intermediates, and the reactants' complex and the deepest one where the potential binds them by over 34 kJ/mol, in one whole spin. That functional also gave the harmonic vibrations (by finite differences), the dipoles, the Mayer bond orders and the Hirshfeld charges, whose free atoms are spherical, spin-restricted Hartree–Fock ones.", "energies": "Single points on those structures in def2-TZVPD, with no counterpoise correction. ωB97M-V is the main method, and each molecule has the spin that is lowest in it. Open shells are unrestricted, and so is a singlet saddle, pair's complex or molecule with a partly filled d shell, where ωB97X-D3(BJ) finds that lower. Those states were tested for stability only in that functional, from which the others start. The d⁰ molecules of Cr, Ru and Os were tested too, unless a doubt says otherwise, but are taken as open shells only where all four functionals prefer that by 8 kJ/mol or more, since exact exchange favours it. Other singlet molecules are restricted and untested. r²SCAN has no exact exchange, and usually puts barriers too low. Spin–orbit coupling is left out, but for the levels of free O, OH and halogen atoms, which are from separate first-order PBE0 runs in our DFT code.", "thermal_terms": "Ideal gases at 1 bar, of rigid rotors with unscaled harmonic vibrations, each in one conformer. The entropy of modes under about 100 cm⁻¹ is damped by Grimme's formula. All the methods share these terms.", "rates": "Transition-state theory from the free reactants over each saddle, with Eckart's tunnelling. That is in series with their meeting, as hard spheres 5 Å across, and with the products' parting, by detailed balance with such a meeting (or for a single product, with its falling apart at kT/h). They're forward rates, in the limit of high pressure, with any complex in a steady state. An error of 10 kJ/mol changes one eightfold at 300 °C. The shared entropies' error can be tenfold too, and isn't in the spread."}, "known_errors": ["Against measurements on small molecules, ωB97M-V missed three of our five marks. Its reaction enthalpies are off by 7 kJ/mol on average (8%) in 27 cases with no transition metal, which passed, and by 20 (24%) in 14 with one, which missed. Its 16 rates of abstraction are off threefold on average, which passed. Its 12 other rates are off twentyfold, and their changes between like cases by 106%, which missed. The worst are its only two of transition metals: Ti(NMe2)4 with NH3 is ten million times too slow, for no known reason, and Fe(CO)4 with H2, which changes spin, 20,000 times too fast. Its 20 activation energies are off by 7 kJ/mol (42%), which missed. In that order CCSD(T), which lacks that Ti case, is off by 6%, 16%, elevenfold, eightfold and 21%. Four more cases have no calculated rate. Nearly all the rates are of silanes and germanes, and none is of Mo, W, Ru, Rh or Ir, nor of an exchange between centres, a silylation, an addition to an oxo or a transfer of O.", "In 47 random cases with a rate, most of them small, a separate search from other random starts gave one over ten times higher in 1 (2%), by 300,000 times, and over ten times lower in 2.", "DFT refines only the potential's lowest saddle for a stage, unless that fails. ", "No site's model was checked against a measurement on a surface. So a small difference between two sites may be chance."], "molecules": {"RuCp2": {"spin": "singlet", "reacting_bonds": ["Ru–C 2.17 Å, order 0.49; summed over that group's 5 donor atoms, 2.44"], "charges_e": ["Ru +0.30"], "dipole_D": 0.0, "symmetry_number": 10}, "Si(OH)3(Si(OH)3)": {"spin": "singlet", "reacting_bonds": ["Si–Si 2.32 Å, order 0.88"], "charges_e": ["Si +0.42"], "dipole_D": 0.12, "symmetry_number": 2}, "Ru(Si(OH)3)Cp": {"spin": "singlet", "reacting_bonds": ["Ru–Si 2.29 Å, order 0.98"], "charges_e": ["Ru +0.23"], "dipole_D": 1.32, "symmetry_number": 1}, "Si(OH)3(cyclo[CHCHCHCHCH])": {"spin": "singlet", "reacting_bonds": ["Si–C 1.88 Å, order 0.95"], "charges_e": ["Si +0.52"], "dipole_D": 0.96, "symmetry_number": 1}}, "reaction_enthalpy_at_298_K_kJ_mol": {"ωB97M-V": 273.5, "PW6B95-D3(BJ)": 283.7, "PBE0-D3(BJ)": 282.5, "r²SCAN-D4": 273.1, "range": "10.6 kJ/mol, 4% of their mean size", "signs": "agree"}, "of_which_zero_point_kJ_mol": -3.7, "reaction_entropy_at_298_K_J_mol_K": 39.6, "ωB97M-V_reaction_free_energy_at_1_bar_kJ_mol": {"100 °C": 258.7, "200 °C": 254.8, "300 °C": 250.9, "400 °C": 247.0}, "paths": [{"whole_spin": "singlet", "tries": 310, "path": "The lowest found. A lower one may exist.", "stages": [{"saddle_between": "the reactants' complex and an intermediate that of the reacting bonds has only the old Ru–C and the new Ru–Si, by descents on the potential, whose saddle is like this one", "imaginary_mode_cm-1": "208i", "enthalpy_over_the_free_reactants_at_298_K_kJ_mol": {"signs": "agree"}, "of_which_zero_point_kJ_mol": 7.0, "entropy_at_298_K_J_mol_K": -197.6, "parting": ["Ru–C 2.16 Å, order 0.47; summed over that group's 5 donor atoms, 1.80", "Si–Si 2.48 Å, order 0.64"], "forming": ["Ru–Si 2.78 Å, order 0.37", "Si–C 3.08 Å, order 0.04"], "other_bonds_between_the_two": ["Ru–Si 2.84 Å, order 0.34"], "charge_on_the_first_reactants_atoms_e": 0.24, "structure_Å": "Ru 0.00 0.00 0.00; C -1.33 1.00 -2.17; H -1.97 0.48 -2.88; C -1.68 1.32 -0.79; H -2.68 1.26 -0.36; C -0.59 2.06 -0.24; H -0.60 2.62 0.70; C 0.50 1.93 -1.14; H 1.47 2.41 -1.03; C -0.01 1.36 -2.38; H 0.58 1.17 -3.27; C -0.83 -1.03 1.70; H -1.89 -1.24 1.82; C -0.15 0.17 2.10; H -0.59 1.02 2.60; C 1.24 0.02 1.74; H 2.03 0.75 1.93; C 1.41 -1.26 1.14; H 2.34 -1.70 0.80; C 0.13 -1.91 1.11; H -0.07 -2.90 0.72; O 2.27 -2.70 -1.36; H 1.66 -3.45 -1.43; Si 1.59 -1.30 -1.88; O 2.76 -0.16 -1.61; H 2.63 0.36 -0.81; O 1.53 -1.28 -3.56; H 2.36 -1.04 -3.98; Si -0.79 -2.02 -1.84; O -2.24 -1.98 -1.06; H -2.62 -1.10 -0.94; O -1.17 -1.80 -3.43; H -0.38 -1.65 -3.97; O -0.33 -3.60 -1.56; H -1.02 -4.25 -1.74"}, {"imaginary_mode_cm-1": "110i", "enthalpy_over_the_free_reactants_at_298_K_kJ_mol": {"signs": "agree"}, "of_which_zero_point_kJ_mol": 7.7, "entropy_at_298_K_J_mol_K": -210.4, "parting": ["Ru–C 2.09 Å, order 0.59; summed over that group's 5 donor atoms, 1.56", "Si–Si 3.39 Å, order 0.05"], "forming": ["Ru–Si 2.30 Å, order 0.99", "Si–C 1.99 Å, order 0.76"], "other_bonds_between_the_two": ["Ru–Si 2.93 Å, order 0.21"], "charge_on_the_first_reactants_atoms_e": 0.2, "structure_Å": "Ru 0.00 0.00 0.00; C -1.40 0.59 -1.43; H -2.14 -0.09 -1.83; C -1.54 1.53 -0.39; H -2.40 1.56 0.28; C -0.69 2.72 -0.69; H -0.69 3.64 -0.10; C 0.13 2.42 -1.71; H 0.92 3.03 -2.14; C -0.16 1.01 -2.18; H -0.34 0.97 -3.27; C -0.13 -0.17 2.13; H -1.03 -0.45 2.68; C 0.37 1.17 1.94; H -0.15 2.09 2.20; C 1.60 1.09 1.26; H 2.18 1.93 0.89; C 1.91 -0.31 1.07; H 2.81 -0.69 0.58; C 0.89 -1.08 1.67; H 0.86 -2.17 1.75; O 0.42 -1.32 -3.59; H -0.34 -1.80 -3.20; Si 1.25 -0.30 -2.63; O 2.40 -1.13 -1.80; H 2.05 -1.94 -1.40; O 2.14 0.76 -3.51; H 3.04 0.47 -3.69; Si -0.70 -2.12 -0.53; O -1.59 -2.96 0.62; H -2.31 -2.45 1.00; O -1.58 -2.35 -1.95; H -2.06 -3.19 -2.00; O 0.65 -3.12 -0.69; H 0.49 -4.05 -0.84"}], "lowest_complexes_found": [{"what": "the reactants' complex", "enthalpy_over_the_free_reactants_at_298_K_kJ_mol": {"ωB97M-V": -42.3, "PW6B95-D3(BJ)": -43.8, "PBE0-D3(BJ)": -41.5, "r²SCAN-D4": -42.4, "range": "2.3 kJ/mol, 5% of their mean size", "signs": "agree"}, "entropy_at_298_K_J_mol_K": -172.7, "parting": ["Ru–C 2.16 Å, order 0.50; summed over that group's 5 donor atoms, 2.48", "Si–Si 2.33 Å, order 0.89"], "forming": ["Ru–Si 4.40 Å, order 0.00", "Si–C 3.72 Å, order 0.00"], "charge_on_the_first_reactants_atoms_e": 0.12}, {"what": "an intermediate that of the reacting bonds has only the old Ru–C and the new Ru–Si", "enthalpy_over_the_free_reactants_at_298_K_kJ_mol": {"ωB97M-V": 5.3, "PW6B95-D3(BJ)": 14.6, "PBE0-D3(BJ)": 10.5, "r²SCAN-D4": -4.5, "range": "19.1 kJ/mol, 219% of their mean size", "signs": "differ"}, "entropy_at_298_K_J_mol_K": -195.1, "parting": ["Ru–C 2.18 Å, order 0.49; summed over that group's 5 donor atoms, 2.31", "Si–Si 2.99 Å, order 0.12"], "forming": ["Ru–Si 2.33 Å, order 0.87", "Si–C 3.02 Å, order 0.06"], "other_bonds_between_the_two": ["Ru–Si 2.34 Å, order 0.86"], "charge_on_the_first_reactants_atoms_e": 0.32}]}], "rates": {"°C": [100, 200, 300, 400], "log10_rate_constant_cm3_per_molecule_and_s": {"ωB97M-V": [-45.9, -37.7, -32.4, -28.9], "PW6B95-D3(BJ)": [-47.3, -38.8, -33.3, -29.5], "PBE0-D3(BJ)": [-47.1, -38.7, -33.2, -29.4], "r²SCAN-D4": [-45.8, -37.7, -32.4, -28.7], "range": [1.5, 1.1, 0.9, 0.8]}, "ωB97M-V_log10_chance_per_collision": [-36.2, -28.1, -22.9, -19.4], "ωB97M-V_limited_at_300_°C_by": "the products' parting, so this is only a ceiling, and the need to line up can make the real rate far lower", "ωB97M-V_tunnelling_factor_at_the_highest_saddle": [1.0, 1.0, 1.0, 1.0]}, "doubts": ["Some of these results are doubtful; see the notes after them."], "notes_on_the_results": {"doubts": ["In the product the new group has bent back and binds the metal again (Ru–O 2.20 Å, order 0.32), which lowers its enthalpy and entropy. A surface may not allow that, unless it's by a neighbouring group of the site itself."]}, "run_times": ["search over shapes, conformers and spins, with the learned potential OrbMol-v2, 4 runs (14 to 21 atoms): 56 to 160 s each on 4 vCPUs (AMD EPYC).", "ωB97X-D3(BJ) relaxations and vibrations, and single points in four functionals, in PySCF, 3 runs (14 to 21 atoms): 511 to 1,878 s each on 8 vCPUs (AMD EPYC).", "ωB97X-D3(BJ) relaxations and vibrations, and single points in four functionals, in PySCF (18 atoms): 5,801 s on 16 vCPUs (AMD EPYC).", "search for a reaction's path, with the learned potential OrbMol-v2 (35 atoms): 7,455 s on 16 vCPUs (AMD EPYC).", "ωB97X-D3(BJ) saddle search and vibrations, and single points in four functionals, in PySCF, 2 runs (35 atoms): 7,961 to 8,058 s each on 32 vCPUs (AMD EPYC).", "ωB97X-D3(BJ) relaxation of a complex, its vibrations, and single points in four functionals, in PySCF, 2 runs (35 atoms): 7,465 to 10,613 s each on 32 vCPUs (AMD EPYC, Intel Xeon)."]}